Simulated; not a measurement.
{"material": "P2₁3 PdGa(111) on C2/c Y₂SiO₅(10-1)", "family": "metals on semiconductors and insulators", "design": {"substrate": "Y2SiO5", "film": "PdGa", "fit": 1}, "method": "One abrupt interface between two stoichiometric slabs in vacuum, at 0 K, with the film strained to the substrate. Indices are on the axes of each space group's standard setting. Each crystal was relaxed beforehand in r²SCAN+rVV10 in VASP. The learned potential PET-MAD ranked its faces and endings, and with D3 chose the arrangement, and but for magnetic metals and some other magnets set the film's thinning and inner displacements and each slab's far face, which DFT holds as they are. r²SCAN+rVV10 in our DFT code (PAW, 480 eV, dipole correction) relaxed up to 6 Å on each side of the interface, and the same atoms of each slab alone, for up to three pairs of endings. The values are those of the pair with the highest work of separation less the cost of its two cuts, which is the potential's less what the bare slabs gain in DFT. Band edges are those of the unstrained bulk crystals in HSE06, plus any spin–orbit shift from r²SCAN in VASP, lined up by the atoms' potentials in each slab's middle, and followed to the interface along any field there.", "check_against_measurements": {"summary": "The barriers were compared with published measurements on 249 pairs, whatever face was measured and with a pair's two barriers related by its measured gap, and were 0.45 eV off for electrons and 0.53 for holes (root mean square), with the largest misses on wide gaps. Their differences between two substrates under one metal beat predicting none, though for electrons only narrowly without the gaps of over 5 eV, but those between two metals on one substrate didn't: they were 0.44 eV off against 0.38, though 70% of those measured at 0.2 eV or more had the right sign. The works were compared with those of 62 pairs, mostly from liquid drops on ceramics or glass and then raised by 28% (the median by which the solid metals' calculated surface energies exceed their liquids' measured surface tensions), and were 0.76 J/m² too high on average, most of all on nitrides, SiC and diamond, and their differences were worse than predicting none (1.04 against 0.54 J/m²). The dipole is unchecked. Where two metals' barriers were calculated to differ by 0.65 eV or more, the measured difference was typically a third of that, so a ranking of metals is the calculation's, and may not hold in real contacts. The 25 electron barriers that were calculated at 0.6 eV or less, with 1.5 eV or more for holes, were 0.5 eV too low on average. About a fifth of the library was added after this comparison: most of its magnets, ordered alloys and semimetals, every crystal of over 24 atoms, and those with Pr, Nd or a noble gas. Eleven electron barriers with those metals, seven of them Cr's, were then 0.77 eV off, or 0.43 without Cr on BN, which was 2.2 eV too low. Three more were stopped unfinished.", "properties": {"electron barrier": {"bar": "missed, with an error in a change of substrate of 0.63 eV, against a bar of 0.40 and 1.31 for predicting no change", "least_change_taken_as_resolved": "0.65 eV"}, "hole barrier": {"bar": "missed, with an error in a change of substrate of 0.80 eV, against a bar of 0.40 and 1.71 for predicting no change", "least_change_taken_as_resolved": "0.8 eV"}}, "failed": {"a barrier's change between two metals on one substrate": "an error of 0.44 eV, against a bar of 0.40 and 0.38 for predicting no change", "work of separation": "an error in a change of 1.04 J/m², against a bar of 0.45 and 0.54 for predicting no change"}}, "known_limit": "Against measurements of liquid metals on crystals with a gap, this method's works of separation did worse than predicting no change. They are those of ideal, clean faces, and can be many times the measured ones, above all on diamond, SiC and nitrides. Our DFT code often warns that a k-mesh, which is shifted off Γ, lacks the crystal's symmetry. For 107 bulk crystals with that warning, the HSE06 gaps were within 0.1 eV of VASP's. Its effect on the slabs is untested.", "warnings": ["Only those faces of Y₂SiO₅ that have small cells were tried, so it may have one of lower energy.", "Nothing tests how far the two crystals would react in time, or whether this interface could be grown. Other faces, endings or oxygen contents can give very different values."], "substrate": {"formula": "Y2SiO5", "space_group": "C2/c", "lattice_lengths_A": [14.412, 6.704, 10.377], "face": "(10-1)", "cells_in_the_ending": 1, "outer_planes_before_relaxing": "O₄, Y₂ at 0.4 Å, Si₂O₂ at 1.0 Å, Y₂O₂ at 1.7 Å", "on_the_relaxed_bare_face": "each element's outermost atom lies at a depth of 0.0 Å for O, 0.7 Å for Y and 0.8 Å for Si", "hse06_gap_eV": 6.56, "r2scan_rvv10_gap_without_spin_orbit_coupling_eV": 5.42, "spin_orbit_coupling_included": true, "bare_ionisation_energy_eV": 8.18, "bare_electron_affinity_eV": 1.62}, "film": {"formula": "PdGa", "space_group": "P2_13", "lattice_lengths_A": [4.889, 4.889, 4.889], "face": "(111)", "cells_in_the_ending": 1, "outer_planes_before_relaxing": "Ga, Pd₃ at 0.9 Å, Ga₃ at 1.8 Å, PdGa at 2.7 Å", "on_the_relaxed_bare_face": "each element's outermost atom lies at a depth of 0.0 Å for Ga and 0.8 Å for Pd", "note": "The lattice lengths are the unstrained crystal's, and the bare levels the strained film's.", "bare_work_function_eV": 4.72}, "fit": "2 cells of PdGa(111) on 1 of Y₂SiO₅(10-1), with [10-1] along [010], in 83.7 Å² and 208 atoms; the film is strained by +4.3% and −3.0% in the plane and −0.4% along its normal", "values": {"electron_barrier_eV": 2.07, "hole_barrier_eV": 4.49, "work_of_separation_J_per_m2": 1.03, "shortest_distance_across_A": 1.93, "interface_dipole_eV": 1.02}, "standard_errors": {"work_of_separation_J_per_m2": 0.06, "electron_barrier_eV": 0.14, "hole_barrier_eV": 0.14, "interface_dipole_eV": 0.36, "shortest_distance_across_A": 0.02}, "definitions": {"electron_barrier_eV": "The substrate's conduction edge less the Fermi level.", "hole_barrier_eV": "The Fermi level less the substrate's valence edge.", "work_of_separation_J_per_m2": "The energy to part the interface into two relaxed slabs, with the film still strained.", "shortest_distance_across_A": "The shortest distance between an atom of the substrate and one of the film.", "interface_dipole_eV": "How far joining raises the film's levels against the substrate's, from where a common vacuum level puts them.", "standard_errors": "Rough allowances for tied endings, a field in a slab, charge in r²SCAN's bands or a semimetal's gap on the k-mesh. They aren't statistical, and leave out the method's own error."}, "search": ["the learned potential PET-MAD, with D3's dispersion, relaxed 96 placings of 6 pairs of endings, and has a work of separation of 1.17 J/m² for this one", "Y₂SiO₅ ends, before relaxing and in one cell of its face, in O₄, Y₂ at 0.4 Å, Si₂O₂ at 1.0 Å, Y₂O₂ at 1.7 Å", "PdGa ends, before relaxing and in one cell of its face, in Ga, Pd₃ at 0.9 Å, Ga₃ at 1.8 Å, PdGa at 2.7 Å", "PdGa is chiral, and the search may have laid it in either hand"], "other_endings": ["in the same DFT with Y₂SiO₅ ending in O₂, Y₂O₂ at 0.4 Å, Si₂O₂ at 1.2 Å, Y₂O₂ at 1.8 Å, which ranks 0.01 J/m² behind: electron barrier 2.36 eV, hole barrier 4.20 eV, dipole +1.74 eV and work of separation 1.14 J/m², with a bare ionisation energy of 7.17 eV for Y₂SiO₅ and Ga–O nearest across (its joined cell's furthest atom, of Ga, moved 0.76 Å)", "in the same DFT with Y₂SiO₅ ending in O₂, Y₂O₂ at 0.4 Å, Si₂O₂ at 1.2 Å, Y₂O₂ at 1.8 Å and PdGa ending in PdGa, Pd₃ at 1.2 Å, Ga₃ at 2.1 Å, PdGa at 3.0 Å, which ranks 0.03 J/m² behind: electron barrier 2.79 eV, hole barrier 3.77 eV, dipole +1.05 eV and work of separation 1.19 J/m², with a bare ionisation energy of 7.17 eV for Y₂SiO₅, a bare work function of 4.45 eV for PdGa and Ga–O nearest across (its joined cell's furthest atom, of Ga, moved 2.02 Å; less sure, for a rearranged joined cell and a rearranged bare slab)", "another pair of endings ties with the first, in this ranking or in the potential's alone, so its values could have come first"], "bonding": "shortest distance across 1.93 Å (Ga–O, the film's atom first); contacts within 1.17 times their covalent radii and 0.7 Å of both atoms' shortest: Ga–O 4.8 per nm² at 1.93–2.08 Å, Ga–Y 2.4 per nm² at 3.15 Å, Pd–Y 7.2 per nm² at 3.15–3.61 Å", "structure": {"cell_A": [[6.704, 0.0, 0.0], [0.0, 12.488, 0.0], [0.0, 0.0, 48.0]], "symbols": "O O O O Y Y O O Si Si Y Y O O O O O O O O Y Y Si Si O O Y Y O O O O O O O O Y Y O O Si Si Y Y O O O O O O O O Y Y Si Si O O Y Y O O O O O O O O Y Y O O Si Si Y Y O O O O O O O O Y Y Si Si O O Y Y O O O O O O O O Y Y O O Si Si Y Y O O O O O O O O Y Y Si Si O O Y Y O O O O Pd Ga Ga Ga Pd Pd Pd Ga Pd Ga Ga Ga Pd Pd Pd Ga Pd Ga Ga Ga Pd Pd Pd Ga Pd Ga Ga Ga Pd Pd Pd Ga Pd Ga Ga Ga Pd Pd Pd Ga Pd Ga Ga Ga Pd Pd Pd Ga Pd Ga Ga Ga Pd Pd Pd Ga Pd Ga Ga Ga Pd Pd Pd Ga Pd Ga Ga Ga Pd Pd Pd Ga Pd Ga Ga Ga Pd Pd Pd Ga", "substrate_atoms": 128, "positions_from_the_learned_potential_A": [[1.58, 6.9, 7.22], [1.78, 0.65, 7.22], [0.39, 9.42, 7.06], [2.98, 3.18, 7.08], [1.71, 4.81, 7.78], [1.65, 11.05, 7.78], [3.74, 10.59, 8.02], [6.33, 4.35, 8.01], [0.77, 8.1, 7.92], [2.59, 1.86, 7.93], [5.97, 2.32, 8.73], [4.08, 8.55, 8.73], [1.82, 8.75, 9.05], [1.52, 2.51, 9.05], [3.91, 1.32, 8.77], [6.14, 7.56, 8.75], [6.33, 0.09, 9.42], [3.73, 6.33, 9.42], [1.38, 5.3, 10.0], [1.97, 11.54, 9.99], [4.23, 11.78, 9.82], [5.83, 5.54, 9.82], [2.75, 5.92, 10.66], [0.6, 12.17, 10.65], [5.97, 3.35, 10.61], [4.09, 9.59, 10.61], [1.71, 9.34, 11.19], [1.65, 3.1, 11.19], [3.37, 4.61, 11.39], [6.68, 10.86, 11.38], [2.44, 7.16, 11.62], [0.92, 0.92, 11.62], [4.31, 12.09, 12.14], [5.74, 5.85, 12.14], [3.34, 2.12, 12.43], [0.01, 8.36, 12.43], [4.99, 9.9, 12.62], [5.06, 3.65, 12.62], [0.65, 3.32, 13.1], [2.7, 9.57, 13.1], [3.96, 0.81, 13.17], [6.09, 7.05, 13.17], [2.5, 7.41, 13.84], [0.85, 1.17, 13.84], [5.29, 1.43, 13.91], [4.77, 7.67, 13.91], [0.44, 6.56, 14.32], [2.91, 0.32, 14.32], [2.91, 5.28, 14.52], [0.44, 11.52, 14.52], [4.77, 10.41, 14.92], [5.29, 4.16, 14.92], [0.85, 4.43, 14.99], [2.5, 10.67, 14.99], [6.09, 11.03, 15.66], [3.96, 4.79, 15.66], [2.7, 8.52, 15.73], [0.65, 2.27, 15.73], [5.06, 1.94, 16.21], [4.99, 8.19, 16.21], [0.01, 9.72, 16.41], [3.34, 3.47, 16.41], [5.72, 12.25, 16.66], [4.33, 6.0, 16.66], [0.98, 4.72, 17.24], [2.37, 10.96, 17.24], [6.7, 7.25, 17.49], [3.36, 1.0, 17.49], [1.64, 2.53, 17.69], [1.71, 8.78, 17.69], [4.0, 8.45, 18.17], [6.06, 2.2, 18.17], [0.61, 5.93, 18.24], [2.74, 12.18, 18.24], [5.86, 0.05, 18.91], [4.2, 6.29, 18.91], [1.94, 6.56, 18.98], [1.41, 0.31, 18.98], [3.79, 11.69, 19.38], [6.27, 5.44, 19.38], [6.27, 10.4, 19.58], [3.79, 4.16, 19.58], [1.41, 3.05, 19.99], [1.94, 9.29, 19.99], [4.2, 9.55, 20.06], [5.86, 3.31, 20.06], [2.74, 3.67, 20.73], [0.61, 9.91, 20.73], [6.06, 1.16, 20.8], [4.0, 7.4, 20.8], [1.71, 7.07, 21.28], [1.64, 0.82, 21.28], [3.38, 2.35, 21.46], [6.68, 8.59, 21.45], [2.38, 4.89, 21.73], [0.97, 11.13, 21.73], [4.23, 9.77, 22.31], [5.82, 3.54, 22.33], [3.25, 12.32, 22.62], [0.11, 6.08, 22.65], [4.97, 7.61, 22.71], [5.09, 1.36, 22.71], [0.7, 1.12, 23.34], [2.67, 7.36, 23.36], [3.97, 11.01, 23.27], [6.08, 4.78, 23.31], [2.37, 5.22, 23.96], [0.95, 11.47, 23.95], [5.35, 11.67, 23.85], [4.7, 5.46, 23.87], [0.24, 4.41, 24.67], [3.11, 10.64, 24.64], [2.77, 3.11, 24.52], [0.58, 9.35, 24.47], [4.85, 8.11, 24.99], [5.2, 1.85, 24.95], [0.8, 2.1, 25.39], [2.53, 8.35, 25.38], [6.23, 8.79, 25.57], [3.86, 2.54, 25.58], [3.01, 6.09, 26.01], [0.26, 12.4, 25.92], [4.62, 12.07, 26.03], [5.36, 5.93, 26.04], [0.34, 7.49, 26.14], [3.05, 1.24, 26.17], [5.8, 10.04, 26.52], [4.4, 3.83, 26.44], [3.44, 8.73, 40.94], [1.14, 9.31, 40.34], [0.75, 0.13, 40.33], [5.04, 10.54, 40.3], [5.82, 8.13, 39.5], [2.69, 11.23, 39.52], [1.73, 6.77, 39.52], [3.41, 8.73, 38.53], [0.1, 10.8, 38.33], [4.47, 11.49, 37.57], [0.73, 8.35, 37.58], [1.8, 0.15, 37.58], [2.45, 10.21, 36.7], [2.76, 7.06, 36.69], [5.12, 8.9, 36.69], [0.06, 10.82, 35.8], [0.1, 6.65, 35.53], [4.49, 7.32, 34.76], [4.08, 10.45, 34.77], [1.79, 8.49, 34.77], [5.83, 12.29, 33.93], [6.09, 9.15, 33.92], [1.76, 10.99, 33.92], [0.06, 6.66, 32.99], [3.45, 8.73, 32.78], [1.15, 9.42, 31.93], [0.75, 0.04, 31.96], [5.17, 10.57, 31.95], [5.83, 8.13, 31.12], [2.79, 11.25, 31.12], [1.75, 6.83, 31.12], [3.41, 8.77, 30.26], [0.14, 10.86, 29.95], [4.56, 11.54, 29.12], [0.76, 8.46, 29.08], [1.92, 0.22, 29.17], [2.58, 10.21, 28.31], [2.79, 7.16, 28.4], [5.08, 8.87, 28.45], [0.61, 11.15, 27.32], [0.09, 2.48, 40.94], [4.49, 3.06, 40.34], [4.11, 6.37, 40.33], [1.69, 4.3, 40.3], [2.46, 1.88, 39.5], [6.05, 4.99, 39.52], [5.09, 0.53, 39.52], [0.05, 2.48, 38.53], [3.45, 4.56, 38.33], [1.12, 5.25, 37.57], [4.08, 2.11, 37.58], [5.15, 6.39, 37.58], [5.8, 3.96, 36.7], [6.11, 0.82, 36.69], [1.77, 2.66, 36.69], [3.41, 4.58, 35.8], [3.45, 0.4, 35.53], [1.14, 1.08, 34.76], [0.73, 4.2, 34.77], [5.14, 2.24, 34.77], [2.47, 6.05, 33.93], [2.73, 2.91, 33.92], [5.12, 4.75, 33.92], [3.41, 0.41, 32.99], [0.1, 2.49, 32.79], [4.48, 3.18, 31.94], [4.08, 6.3, 31.95], [1.79, 4.33, 31.96], [2.47, 1.91, 31.14], [6.1, 5.01, 31.13], [5.12, 0.6, 31.16], [0.06, 2.56, 30.27], [3.43, 4.61, 29.92], [0.99, 5.43, 29.1], [4.1, 2.14, 29.14], [5.14, 6.4, 29.15], [5.84, 3.93, 28.37], [6.21, 0.89, 28.45], [1.72, 2.73, 28.39], [2.82, 4.69, 27.38]], "relaxed_positions_A": [[1.58, 6.9, 7.22], [1.78, 0.65, 7.22], [0.39, 9.42, 7.06], [2.98, 3.18, 7.08], [1.71, 4.81, 7.78], [1.65, 11.05, 7.78], [3.74, 10.59, 8.02], [6.33, 4.35, 8.01], [0.77, 8.1, 7.92], [2.59, 1.86, 7.93], [5.97, 2.32, 8.73], [4.08, 8.55, 8.73], [1.82, 8.75, 9.05], [1.52, 2.51, 9.05], [3.91, 1.32, 8.77], [6.14, 7.56, 8.75], [6.33, 0.09, 9.42], [3.73, 6.33, 9.42], [1.38, 5.3, 10.0], [1.97, 11.54, 9.99], [4.23, 11.78, 9.82], [5.83, 5.54, 9.82], [2.75, 5.92, 10.66], [0.6, 12.17, 10.65], [5.97, 3.35, 10.61], [4.09, 9.59, 10.61], [1.71, 9.34, 11.19], [1.65, 3.1, 11.19], [3.37, 4.61, 11.39], [6.68, 10.86, 11.38], [2.44, 7.16, 11.62], [0.92, 0.92, 11.62], [4.31, 12.09, 12.14], [5.74, 5.85, 12.14], [3.34, 2.12, 12.43], [0.01, 8.36, 12.43], [4.99, 9.9, 12.62], [5.06, 3.65, 12.62], [0.65, 3.32, 13.1], [2.7, 9.57, 13.1], [3.96, 0.81, 13.17], [6.09, 7.05, 13.17], [2.5, 7.41, 13.84], [0.85, 1.17, 13.84], [5.29, 1.43, 13.91], [4.77, 7.67, 13.91], [0.44, 6.56, 14.32], [2.91, 0.32, 14.32], [2.91, 5.28, 14.52], [0.44, 11.52, 14.52], [4.77, 10.41, 14.92], [5.29, 4.16, 14.92], [0.85, 4.43, 14.99], [2.5, 10.67, 14.99], [6.09, 11.03, 15.66], [3.96, 4.79, 15.66], [2.7, 8.52, 15.73], [0.65, 2.27, 15.73], [5.06, 1.94, 16.21], [4.99, 8.19, 16.21], [0.01, 9.72, 16.41], [3.34, 3.47, 16.41], [5.72, 12.25, 16.66], [4.33, 6.0, 16.66], [0.98, 4.72, 17.24], [2.37, 10.96, 17.24], [6.7, 7.25, 17.49], [3.36, 1.0, 17.49], [1.64, 2.53, 17.69], [1.71, 8.78, 17.69], [4.0, 8.45, 18.17], [6.06, 2.2, 18.17], [0.61, 5.93, 18.24], [2.74, 12.18, 18.24], [5.86, 0.05, 18.91], [4.2, 6.29, 18.91], [1.94, 6.56, 18.98], [1.41, 0.31, 18.98], [3.79, 11.69, 19.38], [6.27, 5.44, 19.38], [6.27, 10.4, 19.58], [3.79, 4.16, 19.58], [1.41, 3.05, 19.99], [1.94, 9.29, 19.99], [4.2, 9.55, 20.06], [5.86, 3.31, 20.06], [2.74, 3.67, 20.73], [0.61, 9.91, 20.73], [6.06, 1.16, 20.8], [4.0, 7.4, 20.8], [1.71, 7.07, 21.28], [1.64, 0.82, 21.28], [3.38, 2.35, 21.44], [6.67, 8.58, 21.43], [2.39, 4.89, 21.72], [0.96, 11.14, 21.72], [4.23, 9.78, 22.3], [5.81, 3.56, 22.31], [3.26, 12.33, 22.58], [0.1, 6.09, 22.62], [4.97, 7.62, 22.73], [5.08, 1.38, 22.73], [0.7, 1.12, 23.31], [2.67, 7.37, 23.33], [3.97, 11.03, 23.26], [6.08, 4.79, 23.3], [2.39, 5.23, 23.97], [0.93, 11.46, 23.95], [5.34, 11.7, 23.85], [4.7, 5.48, 23.87], [0.26, 4.4, 24.63], [3.08, 10.65, 24.6], [2.81, 3.12, 24.48], [0.53, 9.33, 24.4], [4.82, 8.13, 24.99], [5.23, 1.9, 24.95], [0.84, 2.09, 25.33], [2.5, 8.35, 25.37], [6.21, 8.8, 25.55], [3.88, 2.57, 25.57], [2.98, 6.12, 25.98], [0.27, 12.42, 25.87], [4.64, 12.08, 26.06], [5.32, 5.94, 26.07], [0.33, 7.49, 26.1], [3.07, 1.26, 26.14], [5.84, 10.07, 26.5], [4.36, 3.86, 26.48], [3.45, 8.71, 40.98], [1.15, 9.29, 40.38], [0.77, 0.11, 40.37], [5.06, 10.53, 40.34], [5.83, 8.11, 39.54], [2.71, 11.22, 39.56], [1.75, 6.76, 39.56], [3.42, 8.71, 38.57], [0.11, 10.79, 38.37], [4.49, 11.48, 37.61], [0.75, 8.34, 37.62], [1.81, 0.13, 37.62], [2.47, 10.19, 36.74], [2.77, 7.05, 36.73], [5.13, 8.88, 36.73], [0.08, 10.8, 35.84], [0.12, 6.63, 35.57], [4.51, 7.31, 34.8], [4.1, 10.43, 34.81], [1.8, 8.47, 34.81], [5.84, 12.27, 33.97], [6.1, 9.14, 33.96], [1.78, 10.98, 33.96], [0.08, 6.64, 33.03], [3.46, 8.71, 32.79], [1.16, 9.42, 31.98], [0.75, 0.04, 32.01], [5.17, 10.54, 32.0], [5.86, 8.12, 31.16], [2.77, 11.26, 31.15], [1.76, 6.79, 31.17], [3.43, 8.8, 30.3], [0.13, 10.84, 29.94], [4.54, 11.49, 29.15], [0.77, 8.46, 29.14], [1.92, 0.18, 29.21], [2.56, 10.18, 28.32], [2.8, 7.17, 28.43], [5.09, 8.86, 28.48], [0.67, 11.21, 27.31], [0.1, 2.47, 40.98], [4.5, 3.05, 40.38], [4.12, 6.36, 40.37], [1.7, 4.28, 40.34], [2.48, 1.87, 39.54], [6.06, 4.97, 39.56], [5.1, 0.51, 39.56], [0.07, 2.47, 38.57], [3.46, 4.54, 38.37], [1.14, 5.24, 37.61], [4.1, 2.09, 37.62], [5.17, 6.37, 37.62], [5.82, 3.95, 36.74], [6.12, 0.8, 36.73], [1.78, 2.64, 36.73], [3.43, 4.56, 35.84], [3.47, 0.39, 35.57], [1.16, 1.06, 34.8], [0.74, 4.19, 34.81], [5.15, 2.23, 34.81], [2.49, 6.03, 33.97], [2.75, 2.89, 33.96], [5.13, 4.73, 33.96], [3.43, 0.4, 33.03], [0.11, 2.48, 32.8], [4.5, 3.18, 31.99], [4.09, 6.3, 32.0], [1.8, 4.31, 32.01], [2.5, 1.92, 31.15], [6.09, 5.02, 31.14], [5.12, 0.54, 31.19], [0.1, 2.54, 30.31], [3.42, 4.61, 29.89], [0.99, 5.47, 29.16], [4.14, 2.16, 29.21], [5.13, 6.4, 29.18], [5.92, 3.89, 28.4], [6.19, 0.86, 28.49], [1.77, 2.63, 28.38], [2.73, 4.72, 27.39]], "largest_force_eV_per_A": 0.044}, "run_times": ["structure search with the learned potential PET-MAD and D3 (208 atoms): 1,096 s on 16 vCPUs (AMD EPYC).", "r²SCAN+rVV10 potentials and edges of a bulk crystal in our DFT code (32 atoms): 22 s on 16 vCPUs (Intel Xeon).", "HSE06 band edges of a bulk crystal in our DFT code (32 atoms): 7 s on 60 vCPUs (AMD EPYC).", "r²SCAN+rVV10 relaxation of a slab in our DFT code, 7 runs (80 to 208 atoms): 155 to 2,688 s each on 16 vCPUs (AMD EPYC).", "r²SCAN+rVV10 single point of a slab in our DFT code, 3 runs (208 atoms): 494 to 644 s each on 60 vCPUs (AMD EPYC, Intel Xeon).", "r²SCAN+rVV10 single point of a slab in our DFT code, 4 runs (80 to 128 atoms): 152 to 163 s each on 16 vCPUs (AMD EPYC)."]}